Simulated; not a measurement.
{"material": "P6₃/mmc Zn(0001) on Pn-3m Ag₂O(110)", "family": "metals on semiconductors and insulators", "design": {"substrate": "Ag2O", "film": "Zn", "fit": 1}, "method": "One abrupt interface between two stoichiometric slabs in vacuum, at 0 K, with the film strained to the substrate. Indices are on the axes of each space group's standard setting. Each crystal was relaxed beforehand in r²SCAN+rVV10 in VASP. The learned potential PET-MAD ranked its faces and endings, and with D3 chose the arrangement, and but for magnetic metals and some other magnets set the film's thinning and inner displacements and each slab's far face, which DFT holds as they are. r²SCAN+rVV10 in our DFT code (PAW, 480 eV, dipole correction) relaxed up to 6 Å on each side of the interface, and the same atoms of each slab alone, for up to three pairs of endings. The values are those of the pair with the highest work of separation less the cost of its two cuts, which is the potential's less what the bare slabs gain in DFT. Band edges are those of the unstrained bulk crystals in HSE06, plus any spin–orbit shift from r²SCAN in VASP, lined up by the atoms' potentials in each slab's middle, and followed to the interface along any field there.", "check_against_measurements": {"summary": "The barriers were compared with published measurements on 249 pairs, whatever face was measured and with a pair's two barriers related by its measured gap, and were 0.45 eV off for electrons and 0.53 for holes (root mean square), with the largest misses on wide gaps. Their differences between two substrates under one metal beat predicting none, though for electrons only narrowly without the gaps of over 5 eV, but those between two metals on one substrate didn't: they were 0.44 eV off against 0.38, though 70% of those measured at 0.2 eV or more had the right sign. The works were compared with those of 62 pairs, mostly from liquid drops on ceramics or glass and then raised by 28% (the median by which the solid metals' calculated surface energies exceed their liquids' measured surface tensions), and were 0.76 J/m² too high on average, most of all on nitrides, SiC and diamond, and their differences were worse than predicting none (1.04 against 0.54 J/m²). The dipole is unchecked. Where two metals' barriers were calculated to differ by 0.65 eV or more, the measured difference was typically a third of that, so a ranking of metals is the calculation's, and may not hold in real contacts. The 25 electron barriers that were calculated at 0.6 eV or less, with 1.5 eV or more for holes, were 0.5 eV too low on average. About a fifth of the library was added after this comparison: most of its magnets, ordered alloys and semimetals, every crystal of over 24 atoms, and those with Pr, Nd or a noble gas. Eleven electron barriers with those metals, seven of them Cr's, were then 0.77 eV off, or 0.43 without Cr on BN, which was 2.2 eV too low. Three more were stopped unfinished.", "properties": {"electron barrier": {"bar": "missed, with an error in a change of substrate of 0.63 eV, against a bar of 0.40 and 1.31 for predicting no change", "least_change_taken_as_resolved": "0.65 eV"}, "hole barrier": {"bar": "missed, with an error in a change of substrate of 0.80 eV, against a bar of 0.40 and 1.71 for predicting no change", "least_change_taken_as_resolved": "0.8 eV"}}, "failed": {"a barrier's change between two metals on one substrate": "an error of 0.44 eV, against a bar of 0.40 and 0.38 for predicting no change", "work of separation": "an error in a change of 1.04 J/m², against a bar of 0.45 and 0.54 for predicting no change"}}, "warnings": ["Nothing tests how far the two crystals would react in time, or whether this interface could be grown. Other faces, endings or oxygen contents can give very different values."], "caution": "Some of these results are doubtful; see the notes after them.", "substrate": {"formula": "Ag2O", "space_group": "Pn-3m", "lattice_lengths_A": [4.729, 4.729, 4.729], "face": "(110)", "cells_in_the_ending": 1, "outer_planes_before_relaxing": "Ag, Ag₂O₂ at 1.7 Å (the cut goes through a plane of Ag₂, and leaves it partly filled, with Ag)", "on_the_relaxed_bare_face": "each element's outermost atom lies at a depth of 0.0 Å for Ag and 0.6 Å for O", "hse06_gap_eV": 1.03, "r2scan_rvv10_gap_without_spin_orbit_coupling_eV": 0.24, "spin_orbit_coupling_included": true, "bare_ionisation_energy_eV": 4.98, "bare_electron_affinity_eV": 3.95}, "film": {"formula": "Zn", "space_group": "P6_3/mmc", "lattice_lengths_A": [2.628, 2.628, 4.727], "face": "(0001)", "cells_in_the_ending": 1, "outer_planes_before_relaxing": "Zn, Zn at 2.4 Å", "note": "The lattice lengths are the unstrained crystal's, and the bare levels the strained film's.", "bare_work_function_eV": 4.42}, "fit": "10 cells of Zn(0001) on 2 of Ag₂O(110), with [1-100] along [001], in 63.2 Å² and 134 atoms; the film is strained by +3.9% and +1.8% in the plane and −6.2% along its normal", "values": {"electron_barrier_eV": 0.24, "hole_barrier_eV": 0.79, "work_of_separation_J_per_m2": 1.66, "shortest_distance_across_A": 1.91, "interface_dipole_eV": 0.23}, "standard_errors": {"electron_barrier_eV": 0.2, "hole_barrier_eV": 0.2, "interface_dipole_eV": 0.2}, "definitions": {"electron_barrier_eV": "The substrate's conduction edge less the Fermi level.", "hole_barrier_eV": "The Fermi level less the substrate's valence edge.", "work_of_separation_J_per_m2": "The energy to part the interface into two relaxed slabs, with the film still strained.", "shortest_distance_across_A": "The shortest distance between an atom of the substrate and one of the film.", "interface_dipole_eV": "How far joining raises the film's levels against the substrate's, from where a common vacuum level puts them.", "standard_errors": "Rough allowances for tied endings, a field in a slab, charge in r²SCAN's bands or a semimetal's gap on the k-mesh. They aren't statistical, and leave out the method's own error."}, "search": ["the learned potential PET-MAD, with D3's dispersion, relaxed 32 placings, and has a work of separation of 1.82 J/m² for this one", "Ag₂O ends, before relaxing and in one cell of its face, in Ag, Ag₂O₂ at 1.7 Å (the cut goes through a plane of Ag₂, and leaves it partly filled, with Ag)", "Zn ends, before relaxing and in one cell of its face, in Zn, Zn at 2.4 Å"], "other_endings": [], "bonding": "shortest distance across 1.91 Å (Zn–O, the film's atom first); contacts within 1.17 times their covalent radii and 0.7 Å of both atoms' shortest: Zn–O 6.3 per nm² at 1.91–1.95 Å, Zn–Ag 9.5 per nm² at 2.51–3.04 Å", "structure": {"cell_A": [[4.729, 0.0, 0.0], [0.0, 13.374, 0.0], [0.0, 0.0, 46.08]], "symbols": "Ag Ag Ag O O Ag Ag Ag Ag O O Ag Ag Ag Ag O O Ag Ag Ag Ag O O Ag Ag Ag Ag O O Ag Ag Ag Ag O O Ag Ag Ag Ag O O Ag Ag Ag Ag O O Ag Ag Ag Ag O O Ag Ag Ag Ag O O Ag Ag Ag Ag O O Ag Ag Ag Ag O O Ag Ag Ag Ag O O Ag Ag Ag Ag O O Ag Zn Zn Zn Zn Zn Zn Zn Zn Zn Zn Zn Zn Zn Zn Zn Zn Zn Zn Zn Zn Zn Zn Zn Zn Zn Zn Zn Zn Zn Zn Zn Zn Zn Zn Zn Zn Zn Zn Zn Zn Zn Zn Zn Zn Zn Zn Zn Zn Zn Zn", "substrate_atoms": 84, "positions_from_the_learned_potential_A": [[2.15, 0.01, 6.8], [3.85, 1.83, 7.74], [3.86, 4.88, 7.73], [0.09, 0.02, 7.47], [2.53, 3.36, 7.55], [1.35, 3.36, 9.21], [1.01, 0.01, 9.38], [3.59, 5.02, 10.92], [3.59, 1.69, 10.91], [0.09, 3.36, 10.86], [2.38, 0.01, 10.94], [1.18, 0.0, 12.6], [1.18, 3.34, 12.6], [3.55, 1.67, 14.27], [3.55, 5.02, 14.27], [0.0, 0.0, 14.27], [2.36, 3.34, 14.27], [1.18, 3.34, 15.94], [1.18, 0.0, 15.94], [3.55, 5.02, 17.61], [3.55, 1.67, 17.61], [0.0, 3.34, 17.61], [2.36, 0.0, 17.61], [1.18, 0.0, 19.28], [1.18, 3.34, 19.28], [3.55, 1.67, 20.96], [3.55, 5.02, 20.96], [0.0, 0.0, 20.96], [2.36, 3.34, 20.96], [1.18, 3.34, 22.63], [1.18, 0.0, 22.63], [3.49, 5.11, 24.13], [3.51, 1.56, 24.12], [4.55, 3.34, 24.18], [2.48, 13.15, 24.2], [1.0, 13.18, 25.64], [0.64, 3.18, 26.08], [2.99, 1.48, 27.19], [2.97, 4.76, 27.18], [4.12, 13.13, 26.93], [1.82, 3.11, 27.79], [0.67, 6.02, 28.57], [2.15, 6.7, 6.8], [3.85, 8.52, 7.74], [3.86, 11.57, 7.73], [0.09, 6.7, 7.47], [2.53, 10.05, 7.55], [1.35, 10.05, 9.21], [1.01, 6.69, 9.38], [3.59, 11.71, 10.92], [3.59, 8.37, 10.91], [0.09, 10.04, 10.86], [2.38, 6.7, 10.94], [1.18, 6.69, 12.6], [1.18, 10.03, 12.6], [3.55, 8.36, 14.27], [3.55, 11.7, 14.27], [0.0, 6.69, 14.27], [2.36, 10.03, 14.27], [1.18, 10.03, 15.94], [1.18, 6.69, 15.94], [3.55, 11.7, 17.61], [3.55, 8.36, 17.61], [0.0, 10.03, 17.61], [2.36, 6.69, 17.61], [1.18, 6.69, 19.28], [1.18, 10.03, 19.28], [3.55, 8.36, 20.96], [3.55, 11.7, 20.96], [0.0, 6.69, 20.96], [2.36, 10.03, 20.96], [1.18, 10.03, 22.63], [1.18, 6.69, 22.63], [3.76, 11.52, 24.26], [3.78, 8.49, 24.31], [0.44, 10.01, 24.58], [2.46, 6.9, 24.23], [0.99, 6.69, 25.68], [0.92, 9.82, 26.68], [3.24, 8.43, 27.24], [3.24, 11.2, 27.25], [4.1, 6.48, 26.93], [1.05, 9.77, 28.98], [0.7, 0.16, 28.57], [4.38, 1.75, 39.28], [0.44, 0.41, 36.99], [4.39, 1.75, 34.79], [0.42, 0.39, 32.64], [4.31, 1.82, 30.37], [4.38, 4.43, 39.28], [0.44, 3.09, 36.99], [4.39, 4.42, 34.79], [0.51, 3.08, 32.53], [4.31, 4.36, 30.38], [2.02, 3.09, 39.28], [2.8, 1.75, 36.99], [2.02, 3.08, 34.79], [2.84, 1.78, 32.64], [1.87, 3.09, 29.71], [4.38, 7.1, 39.28], [0.44, 5.76, 36.99], [4.39, 7.1, 34.79], [0.42, 5.78, 32.64], [4.18, 7.23, 30.52], [2.02, 5.77, 39.28], [2.8, 4.42, 36.99], [2.02, 5.76, 34.79], [2.83, 4.39, 32.64], [2.07, 5.64, 30.57], [4.38, 9.78, 39.28], [0.44, 8.44, 36.99], [4.39, 9.77, 34.79], [0.51, 8.5, 32.52], [3.94, 9.78, 29.5], [2.02, 8.44, 39.28], [2.8, 7.1, 36.99], [2.02, 8.43, 34.79], [2.76, 7.17, 32.66], [1.9, 8.16, 29.71], [4.38, 12.45, 39.28], [0.44, 11.11, 36.99], [4.39, 12.45, 34.79], [0.51, 11.05, 32.52], [4.19, 12.34, 30.51], [2.02, 11.12, 39.28], [2.8, 9.77, 36.99], [2.02, 11.11, 34.79], [2.89, 9.77, 32.01], [1.9, 11.39, 29.71], [2.02, 0.42, 39.28], [2.8, 12.45, 36.99], [2.02, 0.41, 34.79], [2.77, 12.37, 32.65], [2.07, 0.53, 30.58]], "relaxed_positions_A": [[2.15, 0.01, 6.8], [3.85, 1.83, 7.74], [3.86, 4.88, 7.73], [0.09, 0.02, 7.47], [2.53, 3.36, 7.55], [1.35, 3.36, 9.21], [1.01, 0.01, 9.38], [3.59, 5.02, 10.92], [3.59, 1.69, 10.91], [0.09, 3.36, 10.86], [2.38, 0.01, 10.94], [1.18, 0.0, 12.6], [1.18, 3.34, 12.6], [3.55, 1.67, 14.27], [3.55, 5.02, 14.27], [0.0, 0.0, 14.27], [2.36, 3.34, 14.27], [1.18, 3.34, 15.94], [1.18, 0.0, 15.94], [3.55, 5.02, 17.61], [3.55, 1.67, 17.61], [0.0, 3.34, 17.61], [2.36, 0.0, 17.61], [1.18, 0.0, 19.28], [1.18, 3.34, 19.28], [3.55, 1.67, 20.96], [3.55, 5.02, 20.96], [0.0, 0.0, 20.96], [2.36, 3.34, 20.96], [1.18, 3.34, 22.63], [1.18, 0.0, 22.63], [3.48, 5.06, 24.2], [3.49, 1.66, 24.19], [4.64, 3.36, 24.26], [2.4, 13.29, 24.25], [0.89, 13.15, 25.64], [0.79, 3.19, 26.12], [3.05, 1.38, 27.24], [3.05, 4.79, 27.25], [4.07, 12.99, 26.99], [1.97, 3.09, 27.82], [0.87, 6.34, 28.52], [2.15, 6.7, 6.8], [3.85, 8.52, 7.74], [3.86, 11.57, 7.73], [0.09, 6.7, 7.47], [2.53, 10.05, 7.55], [1.35, 10.05, 9.21], [1.01, 6.69, 9.38], [3.59, 11.71, 10.92], [3.59, 8.37, 10.91], [0.09, 10.04, 10.86], [2.38, 6.7, 10.94], [1.18, 6.69, 12.6], [1.18, 10.03, 12.6], [3.55, 8.36, 14.27], [3.55, 11.7, 14.27], [0.0, 6.69, 14.27], [2.36, 10.03, 14.27], [1.18, 10.03, 15.94], [1.18, 6.69, 15.94], [3.55, 11.7, 17.61], [3.55, 8.36, 17.61], [0.0, 10.03, 17.61], [2.36, 6.69, 17.61], [1.18, 6.69, 19.28], [1.18, 10.03, 19.28], [3.55, 8.36, 20.96], [3.55, 11.7, 20.96], [0.0, 6.69, 20.96], [2.36, 10.03, 20.96], [1.18, 10.03, 22.63], [1.18, 6.69, 22.63], [3.58, 11.59, 24.19], [3.6, 8.48, 24.23], [0.2, 10.05, 24.42], [2.38, 6.81, 24.27], [0.86, 6.73, 25.66], [0.57, 9.78, 26.6], [2.86, 8.41, 27.28], [2.85, 11.17, 27.23], [4.05, 6.58, 27.01], [1.27, 9.76, 30.2], [0.88, -0.23, 28.52], [4.42, 1.74, 39.46], [0.48, 0.4, 37.17], [4.42, 1.74, 34.97], [0.51, 0.41, 32.79], [4.36, 1.79, 30.41], [4.42, 4.42, 39.46], [0.48, 3.08, 37.17], [4.42, 4.41, 34.97], [0.51, 3.07, 32.69], [4.36, 4.35, 30.41], [2.06, 3.08, 39.46], [2.84, 1.74, 37.17], [2.06, 3.08, 34.97], [2.88, 1.75, 32.76], [1.93, 3.07, 29.77], [4.42, 7.09, 39.46], [0.48, 5.75, 37.17], [4.42, 7.09, 34.97], [0.51, 5.75, 32.8], [4.37, 7.03, 30.65], [2.06, 5.76, 39.46], [2.84, 4.41, 37.17], [2.06, 5.75, 34.97], [2.88, 4.4, 32.76], [2.08, 5.59, 30.59], [4.42, 9.77, 39.46], [0.48, 8.43, 37.17], [4.42, 9.76, 34.97], [0.47, 8.47, 32.69], [4.43, 9.84, 29.09], [2.06, 8.43, 39.46], [2.84, 7.09, 37.17], [2.06, 8.43, 34.97], [2.82, 7.16, 32.75], [2.27, 8.16, 29.93], [4.42, 12.44, 39.46], [0.48, 11.1, 37.17], [4.42, 12.44, 34.97], [0.47, 11.06, 32.7], [4.38, 12.49, 30.65], [2.06, 11.11, 39.46], [2.84, 9.76, 37.17], [2.06, 11.1, 34.97], [2.84, 9.77, 32.74], [2.3, 11.35, 29.9], [2.06, 0.41, 39.46], [2.84, 12.44, 37.17], [2.06, 0.4, 34.97], [2.82, 12.37, 32.74], [2.08, 0.55, 30.58]], "largest_force_eV_per_A": 0.051}, "notes_on_the_results": {"known_limit": "Against measurements of liquid metals on crystals with a gap, this method's works of separation did worse than predicting no change. They are those of ideal, clean faces, and can be many times the measured ones, above all on diamond, SiC and nitrides. ", "warnings": ["Ag₂O's bare levels, and so the dipole, are those of its partly filled plane, and may be far from a real surface's. So may the line-up, where the crystals hardly bond.", "The Fermi level has reached r²SCAN's own conduction band, whose carriers hold it back, so the barriers are less sure. The edges are read just behind the relaxed atoms.", "The joined cell has rearranged, moving an atom of O in Ag₂O by 2.8 Å and an atom of Zn in Zn by 1.5 Å, and another search could end elsewhere.", "The crystals have begun to react or mix, and the values include that. These atoms have lost at least half of their shortest bonds to their own crystal, and are bonded to the other: 3 Ag of Ag₂O (from O to Zn) and 1 O of Ag₂O (from Ag to Zn).", "Alone, the slab of Ag₂O has rearranged, moving an atom of Ag by 1.3 Å. Its bare levels are that slab's, and the work is measured against it."]}, "run_times": ["structure search with the learned potential PET-MAD and D3 (134 atoms): 230 s on 16 vCPUs (AMD EPYC).", "r²SCAN+rVV10 potentials and edges of a bulk crystal in our DFT code (6 atoms): 4 s on 16 vCPUs (AMD EPYC).", "HSE06 band edges of a bulk crystal in our DFT code (6 atoms): 6 s on 16 vCPUs (AMD EPYC).", "r²SCAN+rVV10 relaxation of a slab in our DFT code, 3 runs (50 to 134 atoms): 24 to 1,125 s each on 16 vCPUs (AMD EPYC).", "r²SCAN+rVV10 single point of a slab in our DFT code (134 atoms): 280 s on 60 vCPUs (Intel Xeon).", "r²SCAN+rVV10 single point of a slab in our DFT code, 2 runs (50 to 84 atoms): 34 to 190 s each on 16 vCPUs (AMD EPYC)."]}